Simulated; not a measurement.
{"property": "nucleation of a metal on a surface: a small cluster, flat against heaped", "metal": "Ti", "atoms": 4, "substrate": "Rh(111)", "series": ["Ti clusters on Rh(111), by the number of atoms", "Clusters of 4 atoms on Rh(111), by the metal", "Clusters of 4 Ti atoms, by the substrate"], "slab": "The slab was cut from the bulk crystal, and its lowest 32 atoms are held. Its cell has 64 atoms.", "method": "Plane-wave PAW DFT, with a dipole correction, a 3×3 k-mesh and 0.15 eV of Gaussian smearing, from which the energies are extrapolated to none. PBEsol (cutoff 420 eV) chose the structures. r²SCAN+rVV10 (450 eV) and RPBE (420 eV) relaxed those again wherever they give a value, with no wider search. Each of these has its own lattice constant. In the DFT code each final energy had a search for lower electronic states with collinear spins, which doesn't try every magnetic order. There is no spin–orbit, zero-point or thermal term, and no vibrations were calculated. The free atom is in each method's lowest state, which needn't be the real atom's.", "search": "The learned potentials PET-MAD-S v1.6.0 and PET-OMat-S v1.0.0 (with D3) relaxed 200 random, grown and altered starts, and any that split or came within 4.3 Å of its periodic image was dropped. PBEsol at 420 eV on a 2×2 k-mesh shifted off Γ began to relax 8 of their low structures, and went on with 4, of which 2 had the full settings. A potential also chose some of the relaxations' steps, but every structure here ends on DFT's own forces (at most 0.06 eV/Å, or 0.08 in the other relaxed methods).", "definitions": "A cluster is heaped if an atom sits on top of others, or stands over 1.2 Å above one and clearly further from the slab, so an upright one counts. Any other is called flat, and can be tilted, puckered or even three-dimensional. Either may be a saddle. One under which a bond of the slab has parted counts apart, as reacted. Reactions, alloying and defects weren't searched for. But for their difference, the energies are of the lower of flat and heaped, and a positive binding is a gain.", "known_errors": "This method missed our own marks against measurements. In r²SCAN+rVV10, dimers' binding on metals had a median error of 47% (0.09 eV; always guessing the measured median gives 34%), too strong in 6 of 14, with the right sign in 10 of 11 changes over 0.1 eV. Lone atoms' binding, nearly all on metals, had a median error of 26% (0.53 eV; always guessing the measured median gives 15%), too strong in 21 of 26, with the right sign in 48 of 62 changes over 0.1 eV. Whether the flat cluster of six is the lower gave the observed wetting in 50 of 59 pairs, and wrongly said 'wets' in 9 and 'does not wet' in 0, while guessing that metals alone are wetted gets 50. No nitride, silica or passivated face was among these. A search of twice the effort from another seed, on 25 random pairs of this sort, ended over 0.1 eV lower for 8 of 129 structures and as much higher for 1 (by at most 1.2 eV, or 11% of that one's binding against free atoms). It found 6 forms that the first hadn't, and missed 3. With a denser mesh (and a metal one layer thicker) or a wider sheet, the binding per atom of 12 clusters of four against free atoms moved by at most 0.09 eV (2%). Heaped less flat moved by at most 0.11 eV (10% of its mean size), but for one case whose new search missed the lowest heap, by 2.0 eV.", "doubts": ["Some of these results are doubtful; see the notes after them."], "energies_eV": {"heaped less flat, for the whole cluster (positive if flat is lower)": {"PBEsol": 3.65, "r²SCAN+rVV10": 3.44}, "binding per atom, against lone adatoms": {"PBEsol": -0.3, "r²SCAN+rVV10": -0.27}, "binding of the last atom, against a lone adatom": {"PBEsol": -0.49, "r²SCAN+rVV10": -0.41}, "energy per atom over the bulk metal": {"PBEsol": -0.97, "r²SCAN+rVV10": -1.05}, "binding per atom, against free atoms": {"PBEsol": 6.79, "r²SCAN+rVV10": 5.93}, "binding against two clusters, of 2 and 2 atoms": {"PBEsol": -0.59, "r²SCAN+rVV10": -0.51}}, "agreement_on_the_sign": {"heaped less flat, for the whole cluster (positive if flat is lower)": "all 2 methods agree", "binding per atom, against lone adatoms": "all 2 methods agree"}, "changes_of_form": ["In RPBE the flat cluster fell apart."], "structures_in_PBEsol": {"surface_cell_ang": [[10.69, 0.0], [5.35, 9.26]], "flat": {"shape": "planar", "raised_atoms": 0, "distances_between_neighbours_ang": [3.25, 3.48, 3.5], "each_atom's_nearest_in_the_slab_ang": ["Rh 2.20, Rh 2.22, Rh 2.49", "Rh 2.19, Rh 2.35, Rh 2.38", "Rh 2.23, Rh 2.25, Rh 2.41", "Rh 2.18, Rh 2.34, Rh 2.42"], "heights_over_the_clean_slab's_highest_atom_but_H_ang": [1.76, 1.84, 1.74, 1.8], "largest_move_of_a_slab_atom_but_H_ang": 0.2, "bader_charge_e": 4.11, "atoms'_Hirshfeld_moments_muB": [0.0, 0.0, 0.0, 0.0], "moment_of_the_cell_muB": 0.0, "work_function_eV": 2.92, "binding_within_the_cluster_lifted_off_and_frozen_eV": 4.06, "binding_of_that_frozen_cluster_to_the_slab_eV": 23.1, "distance_to_its_periodic_image_ang": 4.8, "atoms_from_its_middle_ang": ["Ti 2.39 0.51 -0.02", "Ti -1.89 -0.76 0.05", "Ti -1.62 2.73 -0.04", "Ti 1.13 -2.48 0.01"], "nearest_slab_atoms_ang": ["Rh 0.98 -3.78 -1.73", "Rh -3.07 -1.42 -1.68", "Rh 0.96 0.99 -1.63", "Rh 3.75 0.97 -1.71", "Rh -0.27 3.31 -1.72", "Rh -3.06 3.25 -1.69", "Rh 2.39 -1.39 -1.63", "Rh -0.34 -1.40 -1.58", "Rh -1.68 0.91 -1.62", "Rh 2.35 3.26 -1.75", "Rh -1.67 5.56 -1.71"]}, "heaped": {"shape": "three-dimensional", "raised_atoms": 1, "distances_between_neighbours_ang": [2.7, 2.7, 2.7, 2.98, 2.98, 2.99], "each_atom's_nearest_in_the_slab_ang": ["Rh 2.35, Rh 2.42, Rh 2.42", "Rh 2.35, Rh 2.42, Rh 2.42", "Rh 2.34, Rh 2.42, Rh 2.42", "Rh 4.15"], "heights_over_the_clean_slab's_highest_atom_but_H_ang": [1.89, 1.89, 1.89, 3.97], "largest_move_of_a_slab_atom_but_H_ang": 0.15, "bader_charge_e": 2.69, "atoms'_Hirshfeld_moments_muB": [0.4, 0.4, 0.4, 2.3], "moment_of_the_cell_muB": 3.8, "work_function_eV": 3.55, "binding_within_the_cluster_lifted_off_and_frozen_eV": 9.18, "binding_of_that_frozen_cluster_to_the_slab_eV": 14.33, "distance_to_its_periodic_image_ang": 7.7, "atoms_from_its_middle_ang": ["Ti -1.49 0.86 -0.52", "Ti 0.00 -1.72 -0.52", "Ti 1.49 0.86 -0.52", "Ti 0.00 0.00 1.56"], "nearest_slab_atoms_ang": ["Rh 2.74 1.58 -2.37", "Rh -2.74 1.58 -2.37", "Rh 0.00 -3.16 -2.37", "Rh 0.00 1.60 -2.27", "Rh 1.39 -0.80 -2.27", "Rh -1.39 -0.80 -2.28"]}}, "lone_adatom": {"binding_against_the_free_atom_eV": {"PBEsol": 7.09, "r²SCAN+rVV10": 6.2, "RPBE": 5.91}, "in_PBEsol": {"each_atom's_nearest_in_the_slab_ang": ["Rh 2.28, Rh 2.29, Rh 2.29"], "heights_over_the_clean_slab's_highest_atom_but_H_ang": [1.68], "largest_move_of_a_slab_atom_but_H_ang": 0.11, "bader_charge_e": 1.15, "atoms'_Hirshfeld_moments_muB": [0.0], "moment_of_the_cell_muB": 0.0, "work_function_eV": 4.36}}, "free_atom's_unpaired_electrons": {"PBEsol": 4.0, "r²SCAN+rVV10": 4.0, "RPBE": 3.7}, "bulk_metal_cohesive_energy_eV": {"PBEsol": 5.82, "r²SCAN+rVV10": 4.87, "RPBE": 4.81}, "clean_slab_in_PBEsol": {"work_function_eV": 5.29}, "other_runs": "Those of the lone adatom, the clean slab and the other references are in this pair's record of two atoms, and each smaller cluster's in its own.", "notes_on_the_results": {"doubts": ["With 2 Ti a reacted structure lies lower in PBEsol, so the intact ones that the energies use are only metastable.", "The clean slab is magnetic in r²SCAN+rVV10, which may be an artefact, and the energies there include whatever of that magnetism the metal quenches."]}, "run_times": ["search for a cluster's structures on the learned potential PET-MAD-S v1.6.0 (68 atoms): 651 s on 8 vCPUs (AMD EPYC).", "search for a cluster's structures on the learned potential PET-OMat-S v1.0.0 (68 atoms): 419 s on 8 vCPUs (AMD EPYC).", "PBEsol points of a first look at a cluster (first steps chosen on PET-MAD-S v1.6.0, corrected to them), in the DFT code, 3 runs (68 atoms): 171 to 177 s each on 8 vCPUs (AMD EPYC, AMD EPYC 9755).", "PBEsol points of a first look at a cluster (first steps chosen on PET-OMat-S v1.0.0, corrected to them), in the DFT code, 5 runs (68 atoms): 127 to 222 s each on 8 vCPUs (AMD EPYC, AMD EPYC 9755).", "PBEsol points that relax a cluster (first steps chosen on PET-MAD-S v1.6.0, corrected to them), in the DFT code (68 atoms): 243 s on 8 vCPUs (AMD EPYC).", "PBEsol points that relax a cluster (first steps chosen on PET-OMat-S v1.0.0, corrected to them), in the DFT code (68 atoms): 606 s on 8 vCPUs (AMD EPYC).", "PBEsol points that relax a cluster, with the search for lower states (first steps chosen on PET-OMat-S v1.0.0, corrected to them), in the DFT code (68 atoms): 404 s on 16 vCPUs (AMD EPYC).", "PBEsol points that relax a cluster, with the search for lower states (first steps chosen on PET-MAD-S v1.6.0, corrected to them), in the DFT code (68 atoms): 452 s on 16 vCPUs (Intel Xeon).", "r²SCAN+rVV10 points that relax a cluster, with the search for lower states (first steps chosen on PET-OMat-S v1.0.0, corrected to them), in the DFT code (68 atoms): 523 s on 16 vCPUs (AMD EPYC).", "RPBE points that relax a cluster, with the search for lower states (first steps chosen on PET-OMat-S v1.0.0, corrected to them), in the DFT code (68 atoms): 278 s on 16 vCPUs (AMD EPYC).", "PBEsol single points of a cluster lifted off its slab, with the search for lower states, in the DFT code, 2 runs (4 atoms): 118 to 215 s each on 8 vCPUs (AMD EPYC 9755).", "r²SCAN+rVV10 points that relax a cluster, with the search for lower states (first steps chosen on PET-MAD-S v1.6.0, corrected to them), in the DFT code (68 atoms): 1,354 s on 16 vCPUs (Intel Xeon).", "RPBE points that relax a cluster, with the search for lower states (first steps chosen on PET-MAD-S v1.6.0, corrected to them), in the DFT code (68 atoms): 575 s on 16 vCPUs (Intel Xeon)."]}